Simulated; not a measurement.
{"material": "R-3m GeSb₂Te₄(0001) on Fdd2 Ag₂O₃(110)", "family": "junctions of semiconductors and insulators", "design": {"substrate": "Ag2O3", "film": "GeSb2Te4", "fit": 1}, "method": "One abrupt interface between two stoichiometric slabs in vacuum, at 0 K, with the film strained to the substrate. Indices are on the axes of each space group's standard setting. Each crystal was relaxed beforehand in r²SCAN+rVV10 in VASP. The learned potential PET-MAD ranked its faces and endings, and with D3 chose the arrangement, and but for magnetic metals and some other magnets set the film's thinning and inner displacements and each slab's far face, which DFT holds as they are. r²SCAN+rVV10 in our DFT code (PAW, 480 eV, dipole correction) relaxed up to 6 Å on each side of the interface, and the same atoms of each slab alone, for up to three pairs of endings. The values are those of the pair with the highest work of separation less the cost of its two cuts, which is the potential's less what the bare slabs gain in DFT. Band edges are those of the unstrained bulk crystals in HSE06, plus any spin–orbit shift, lined up by the atoms' potentials in each slab's middle, and followed to the interface along any field there. The spin–orbit shifts of GeSb₂Te₄ are HSE06's own, on that build. They're how far the whole zone's edges move, against the mean potential, when the coupling is turned on. The spin–orbit shifts of Ag₂O₃ are from r²SCAN in VASP.", "check_against_measurements": {"summary": "The valence offsets were compared with published measurements on 103 pairs, whatever face was measured, and the conduction offsets on 40, many of them derived from measured gaps. They were 0.91 and 0.93 eV off (root mean square). Half of the valence offsets were within 0.38 eV, but 19 missed by over 1 eV, and the worst by 3.9 eV. Sorted afterwards, those with a face that is said to be made neutral by a partly filled plane, or with a warning of a field, did no better than predicting no change, and those with a gap of over 6 eV were about 1.2 eV off. The work and the dipole are unchecked. About a fifth of the library was added after this comparison: most of its magnets, ordered alloys and semimetals, every crystal of over 24 atoms, and those with Pr, Nd or a noble gas.", "properties": {"valence offset": {"bar": "missed, with a mean error in a change of 0.92 eV, against a bar of 0.35 and 1.76 for predicting no change", "least_change_taken_as_resolved": "0.95 eV"}, "conduction offset": {"bar": "missed, with a mean error in a change of 0.70 eV, against a bar of 0.35 and 1.42 for predicting no change", "least_change_taken_as_resolved": "0.95 eV"}}}, "known_limit": "Our DFT code often warns that a k-mesh, which is shifted off Γ, lacks the crystal's symmetry. For 107 bulk crystals with that warning, the HSE06 gaps were within 0.1 eV of VASP's. Its effect on the slabs is untested.", "warnings": ["GeSb₂Te₄ is a small ordered cell, which stands for a crystal whose mixed atoms are usually disordered. Its gap and band edges may differ from a random one's by a few tenths of an eV.", "Nothing tests how far the two crystals would react in time, or whether this interface could be grown. Other faces, endings or oxygen contents can give very different values."], "caution": "Some of these results are doubtful; see the notes after them.", "substrate": {"formula": "Ag2O3", "space_group": "Fdd2", "lattice_lengths_A": [10.478, 12.9, 3.621], "face": "(110)", "cells_in_the_ending": 1, "outer_planes_before_relaxing": "O, Ag at 0.7 Å, AgO₂ at 1.4 Å, AgO₂ at 2.7 Å (the cut goes through a plane of O₂, and leaves it partly filled, with O)", "on_the_relaxed_bare_face": "each element's outermost atom lies at a depth of 0.0 Å for O and 0.9 Å for Ag", "hse06_gap_eV": 1.67, "r2scan_rvv10_gap_without_spin_orbit_coupling_eV": 0.71, "spin_orbit_coupling_included": true, "bare_ionisation_energy_eV": 8.02, "bare_electron_affinity_eV": 6.35}, "film": {"formula": "GeSb2Te4", "space_group": "R-3m", "lattice_lengths_A": [4.26, 4.26, 41.25], "face": "(0001)", "cells_in_the_ending": 1, "outer_planes_before_relaxing": "Te, Sb at 1.7 Å", "on_the_relaxed_bare_face": "each element's outermost atom lies at a depth of 0.0 Å for Te, 1.7 Å for Sb and 5.5 Å for Ge", "note": "The lattice lengths are the unstrained crystal's, and the bare levels the strained film's.", "hse06_gap_eV": 0.12, "r2scan_rvv10_gap_without_spin_orbit_coupling_eV": 0.31, "spin_orbit_coupling_included": true, "bare_ionisation_energy_eV": 4.51, "bare_electron_affinity_eV": 4.38}, "fit": "4 cells of GeSb₂Te₄(0001) on 2 of Ag₂O₃(110), with [10-10] along [001], in 60.2 Å² and 176 atoms; the film is strained by −1.8% and −2.5% in the plane and +2.3% along its normal", "values": {"valence_offset_eV": 1.57, "conduction_offset_eV": 0.02, "work_of_separation_J_per_m2": 1.97, "shortest_distance_across_A": 1.85, "interface_dipole_eV": -1.95, "alignment": "between types I and II, as the two conduction edges are nearly level"}, "standard_errors": {"valence_offset_eV": 0.2, "conduction_offset_eV": 0.2, "interface_dipole_eV": 0.2}, "definitions": {"valence_offset_eV": "The film's valence edge less the substrate's.", "conduction_offset_eV": "The film's conduction edge less the substrate's.", "work_of_separation_J_per_m2": "The energy to part the interface into two relaxed slabs, with the film still strained.", "shortest_distance_across_A": "The shortest distance between an atom of the substrate and one of the film.", "interface_dipole_eV": "How far joining raises the film's levels against the substrate's, from where a common vacuum level puts them.", "standard_errors": "Rough allowances for tied endings, a field in a slab, charge in r²SCAN's bands or a semimetal's gap on the k-mesh. They aren't statistical, and leave out the method's own error."}, "search": ["the learned potential PET-MAD, with D3's dispersion, relaxed 32 placings, and has a work of separation of 2.04 J/m² for this one", "Ag₂O₃ ends, before relaxing and in one cell of its face, in O, Ag at 0.7 Å, AgO₂ at 1.4 Å, AgO₂ at 2.7 Å (the cut goes through a plane of O₂, and leaves it partly filled, with O)", "GeSb₂Te₄ ends, before relaxing and in one cell of its face, in Te, Sb at 1.7 Å"], "other_endings": [], "bonding": "shortest distance across 1.85 Å (Te–O, the film's atom first); contacts within 1.17 times their covalent radii and 0.7 Å of both atoms' shortest: Te–O 6.6 per nm² at 1.85–1.92 Å, Sb–O 1.7 per nm² at 2.03 Å, Te–Ag 6.6 per nm² at 2.80–2.94 Å", "structure": {"cell_A": [[7.242, 0.0, 0.0], [0.0, 8.309, 0.0], [0.0, 0.0, 64.0]], "symbols": "O Ag O Ag O O Ag O Ag O O Ag O Ag O O Ag O Ag O O Ag O Ag O O Ag O Ag O O Ag O Ag O O Ag O Ag O O Ag O Ag O O Ag O Ag O O Ag O Ag O O Ag O Ag O O Ag O Ag O O Ag O Ag O O Ag O Ag O O Ag O Ag O O Ag O Ag O O Ag O Ag O O Ag O Ag O O Ag O Ag O O Ag O Ag O O Ag O Ag O O Ag O Ag O O Ag O Ag O Te Sb Te Ge Te Sb Te Te Sb Te Ge Te Sb Te Te Sb Te Ge Te Sb Te Te Sb Te Ge Te Sb Te Te Sb Te Ge Te Sb Te Te Sb Te Ge Te Sb Te Te Sb Te Ge Te Sb Te Te Sb Te Ge Te Sb Te", "substrate_atoms": 120, "positions_from_the_learned_potential_A": [[3.3, 2.69, 6.52], [1.52, 2.51, 7.23], [1.36, 4.85, 7.83], [1.6, 6.9, 8.07], [2.19, 0.57, 8.01], [0.46, 2.49, 9.16], [7.22, 4.43, 9.21], [3.27, 6.42, 9.34], [2.68, 1.22, 9.86], [1.44, 8.16, 10.57], [2.31, 4.09, 10.67], [2.73, 6.85, 11.27], [3.2, 1.68, 11.81], [0.0, 3.65, 12.05], [0.49, 5.61, 12.1], [2.3, 7.49, 13.16], [1.81, 1.15, 13.21], [1.4, 3.11, 13.44], [0.91, 6.24, 13.97], [3.28, 4.9, 14.66], [0.56, 0.75, 14.66], [0.91, 3.56, 15.36], [1.4, 6.69, 15.89], [1.81, 0.34, 16.12], [2.3, 2.31, 16.17], [0.49, 4.19, 17.23], [0.0, 6.16, 17.28], [3.21, 8.12, 17.51], [2.72, 2.94, 18.04], [1.47, 1.6, 18.73], [2.37, 5.75, 18.73], [2.72, 0.26, 19.43], [3.21, 3.39, 19.95], [0.0, 5.35, 20.18], [0.49, 7.32, 20.23], [2.3, 0.89, 21.29], [1.81, 2.86, 21.34], [1.4, 4.81, 21.57], [0.91, 7.95, 22.1], [3.28, 6.61, 22.8], [0.56, 2.45, 22.8], [0.91, 5.27, 23.49], [1.4, 0.09, 24.02], [1.81, 2.05, 24.25], [2.3, 4.02, 24.3], [0.51, 5.91, 25.35], [7.19, 7.88, 25.31], [3.18, 1.5, 25.7], [2.7, 4.66, 26.2], [1.44, 3.32, 26.94], [2.39, 7.4, 26.92], [2.65, 1.89, 27.64], [3.09, 5.16, 28.22], [7.16, 7.18, 28.16], [0.4, 0.77, 28.35], [2.32, 2.54, 29.57], [1.0, 4.16, 29.09], [0.68, 6.82, 30.04], [0.52, 1.51, 30.54], [6.81, 5.34, 31.92], [6.92, 2.69, 6.52], [5.14, 2.51, 7.23], [4.98, 4.85, 7.83], [5.22, 6.9, 8.07], [5.81, 0.57, 8.01], [4.08, 2.49, 9.16], [3.59, 4.43, 9.21], [6.89, 6.42, 9.34], [6.3, 1.22, 9.86], [5.07, 8.16, 10.57], [5.93, 4.09, 10.67], [6.35, 6.85, 11.27], [6.82, 1.68, 11.81], [3.63, 3.65, 12.05], [4.11, 5.61, 12.1], [5.92, 7.49, 13.16], [5.44, 1.15, 13.21], [5.02, 3.11, 13.44], [4.53, 6.24, 13.97], [6.9, 4.9, 14.66], [4.18, 0.75, 14.66], [4.53, 3.56, 15.36], [5.02, 6.69, 15.89], [5.44, 0.34, 16.12], [5.92, 2.31, 16.17], [4.11, 4.19, 17.23], [3.63, 6.16, 17.28], [6.83, 8.12, 17.51], [6.34, 2.94, 18.04], [5.09, 1.6, 18.73], [5.99, 5.75, 18.73], [6.34, 0.26, 19.43], [6.83, 3.39, 19.95], [3.63, 5.35, 20.18], [4.11, 7.32, 20.23], [5.92, 0.89, 21.29], [5.44, 2.86, 21.34], [5.02, 4.81, 21.57], [4.53, 7.95, 22.1], [6.9, 6.61, 22.8], [4.18, 2.45, 22.8], [4.53, 5.27, 23.49], [5.02, 0.09, 24.02], [5.44, 2.05, 24.25], [5.92, 4.02, 24.3], [4.1, 5.88, 25.36], [3.61, 7.85, 25.42], [6.82, 1.53, 25.64], [6.33, 4.71, 26.16], [5.02, 3.44, 27.02], [5.89, 7.47, 26.69], [6.31, 1.98, 27.55], [6.76, 5.26, 28.05], [3.65, 7.08, 28.39], [4.05, 0.7, 28.47], [6.08, 2.67, 29.44], [4.61, 4.02, 29.01], [4.93, 6.58, 30.01], [4.22, 1.37, 30.54], [4.24, 4.06, 31.12], [6.84, 0.08, 57.48], [5.63, 2.16, 55.74], [4.42, 0.08, 53.69], [6.83, 0.08, 52.0], [5.62, 2.15, 50.27], [0.79, 2.16, 48.22], [6.82, 0.08, 46.48], [5.63, 2.15, 43.44], [4.42, 0.08, 41.7], [6.83, 0.08, 39.65], [5.62, 2.15, 37.92], [0.8, 2.15, 36.17], [6.84, 0.13, 34.44], [5.82, 2.21, 32.65], [6.84, 4.23, 57.48], [5.63, 6.31, 55.74], [4.42, 4.23, 53.69], [6.83, 4.23, 52.0], [5.62, 6.31, 50.27], [0.79, 6.31, 48.22], [6.82, 4.23, 46.48], [5.63, 6.31, 43.44], [4.42, 4.23, 41.7], [6.83, 4.23, 39.65], [5.62, 6.31, 37.92], [0.81, 6.3, 36.38], [6.21, 4.88, 33.81], [6.37, 7.04, 31.11], [3.22, 2.15, 57.48], [2.01, 4.23, 55.74], [0.8, 2.16, 53.69], [3.21, 2.15, 52.0], [2.0, 4.23, 50.27], [4.41, 4.24, 48.22], [3.2, 2.16, 46.48], [2.01, 4.23, 43.44], [0.8, 2.15, 41.7], [3.21, 2.15, 39.65], [2.0, 4.23, 37.92], [4.38, 4.24, 36.35], [3.12, 2.21, 34.04], [2.47, 4.26, 31.83], [3.22, 6.31, 57.48], [2.01, 0.08, 55.74], [0.8, 6.31, 53.69], [3.21, 6.31, 52.0], [2.0, 0.08, 50.27], [4.41, 0.08, 48.22], [3.2, 6.31, 46.48], [2.01, 0.08, 43.44], [0.8, 6.31, 41.7], [3.21, 6.31, 39.65], [2.0, 0.08, 37.92], [4.45, 0.11, 36.19], [3.45, 6.08, 33.96], [2.28, 0.11, 32.31]], "relaxed_positions_A": [[3.3, 2.69, 6.52], [1.52, 2.51, 7.23], [1.36, 4.85, 7.83], [1.6, 6.9, 8.07], [2.19, 0.57, 8.01], [0.46, 2.49, 9.16], [7.22, 4.43, 9.21], [3.27, 6.42, 9.34], [2.68, 1.22, 9.86], [1.44, 8.16, 10.57], [2.31, 4.09, 10.67], [2.73, 6.85, 11.27], [3.2, 1.68, 11.81], [0.0, 3.65, 12.05], [0.49, 5.61, 12.1], [2.3, 7.49, 13.16], [1.81, 1.15, 13.21], [1.4, 3.11, 13.44], [0.91, 6.24, 13.97], [3.28, 4.9, 14.66], [0.56, 0.75, 14.66], [0.91, 3.56, 15.36], [1.4, 6.69, 15.89], [1.81, 0.34, 16.12], [2.3, 2.31, 16.17], [0.49, 4.19, 17.23], [0.0, 6.16, 17.28], [3.21, 8.12, 17.51], [2.72, 2.94, 18.04], [1.47, 1.6, 18.73], [2.37, 5.75, 18.73], [2.72, 0.26, 19.43], [3.21, 3.39, 19.95], [0.0, 5.35, 20.18], [0.49, 7.32, 20.23], [2.3, 0.89, 21.29], [1.81, 2.86, 21.34], [1.4, 4.81, 21.57], [0.91, 7.95, 22.1], [3.28, 6.61, 22.8], [0.56, 2.45, 22.8], [0.91, 5.27, 23.49], [1.4, 0.09, 24.02], [1.81, 2.05, 24.25], [2.3, 4.02, 24.3], [0.51, 5.91, 25.34], [7.22, 7.88, 25.32], [3.17, 1.5, 25.69], [2.71, 4.64, 26.21], [1.45, 3.32, 26.96], [2.4, 7.39, 26.92], [2.66, 1.89, 27.65], [3.13, 5.14, 28.23], [7.12, 7.17, 28.17], [0.37, 0.74, 28.37], [2.32, 2.49, 29.56], [1.01, 4.24, 29.21], [0.63, 6.81, 30.06], [0.52, 1.53, 30.55], [6.76, 5.31, 31.93], [6.92, 2.69, 6.52], [5.14, 2.51, 7.23], [4.98, 4.85, 7.83], [5.22, 6.9, 8.07], [5.81, 0.57, 8.01], [4.08, 2.49, 9.16], [3.59, 4.43, 9.21], [6.89, 6.42, 9.34], [6.3, 1.22, 9.86], [5.07, 8.16, 10.57], [5.93, 4.09, 10.67], [6.35, 6.85, 11.27], [6.82, 1.68, 11.81], [3.63, 3.65, 12.05], [4.11, 5.61, 12.1], [5.92, 7.49, 13.16], [5.44, 1.15, 13.21], [5.02, 3.11, 13.44], [4.53, 6.24, 13.97], [6.9, 4.9, 14.66], [4.18, 0.75, 14.66], [4.53, 3.56, 15.36], [5.02, 6.69, 15.89], [5.44, 0.34, 16.12], [5.92, 2.31, 16.17], [4.11, 4.19, 17.23], [3.63, 6.16, 17.28], [6.83, 8.12, 17.51], [6.34, 2.94, 18.04], [5.09, 1.6, 18.73], [5.99, 5.75, 18.73], [6.34, 0.26, 19.43], [6.83, 3.39, 19.95], [3.63, 5.35, 20.18], [4.11, 7.32, 20.23], [5.92, 0.89, 21.29], [5.44, 2.86, 21.34], [5.02, 4.81, 21.57], [4.53, 7.95, 22.1], [6.9, 6.61, 22.8], [4.18, 2.45, 22.8], [4.53, 5.27, 23.49], [5.02, 0.09, 24.02], [5.44, 2.05, 24.25], [5.92, 4.02, 24.3], [4.09, 5.88, 25.36], [3.62, 7.85, 25.43], [6.82, 1.53, 25.63], [6.34, 4.7, 26.16], [5.03, 3.43, 26.99], [5.9, 7.47, 26.68], [6.33, 1.97, 27.54], [6.72, 5.25, 28.04], [3.66, 7.07, 28.38], [4.05, 0.68, 28.44], [6.05, 2.62, 29.43], [4.63, 3.99, 28.96], [4.92, 6.62, 30.03], [4.23, 1.35, 30.55], [4.27, 4.06, 31.03], [6.88, 0.09, 57.54], [5.67, 2.17, 55.8], [4.45, 0.09, 53.75], [6.86, 0.09, 52.06], [5.65, 2.17, 50.34], [0.82, 2.17, 48.28], [6.85, 0.09, 46.54], [5.66, 2.17, 43.5], [4.45, 0.09, 41.76], [6.86, 0.09, 39.71], [5.65, 2.17, 37.99], [0.84, 2.19, 36.14], [6.91, 0.16, 34.53], [5.85, 2.2, 32.68], [6.88, 4.25, 57.54], [5.67, 6.33, 55.8], [4.45, 4.25, 53.75], [6.86, 4.25, 52.06], [5.65, 6.33, 50.34], [0.82, 6.33, 48.28], [6.85, 4.25, 46.54], [5.66, 6.32, 43.5], [4.45, 4.25, 41.76], [6.86, 4.25, 39.71], [5.65, 6.33, 37.99], [0.85, 6.32, 36.43], [6.23, 4.87, 33.84], [6.34, 7.01, 31.15], [3.25, 2.17, 57.54], [2.05, 4.25, 55.8], [0.83, 2.17, 53.75], [3.24, 2.17, 52.06], [2.03, 4.25, 50.34], [4.44, 4.25, 48.28], [3.23, 2.17, 46.54], [2.04, 4.25, 43.5], [0.83, 2.17, 41.76], [3.24, 2.17, 39.71], [2.03, 4.25, 37.99], [4.4, 4.22, 36.36], [3.19, 2.17, 34.06], [2.53, 4.27, 31.77], [3.25, 6.32, 57.54], [2.05, 0.1, 55.8], [0.83, 6.33, 53.75], [3.24, 6.33, 52.06], [2.03, 0.09, 50.34], [4.44, 0.1, 48.28], [3.23, 6.33, 46.54], [2.04, 0.09, 43.5], [0.83, 6.33, 41.76], [3.24, 6.32, 39.71], [2.03, 0.09, 37.99], [4.45, 0.11, 36.22], [3.44, 6.04, 33.97], [2.31, 0.09, 32.32]], "largest_force_eV_per_A": 0.029}, "notes_on_the_results": {"warnings": ["The slab of Ag₂O₃ carries a field, by which its levels are put 0.39 eV lower at the interface than in its middle. The values are less sure for that.", "Alone, the slab of Ag₂O₃ has states deep in its gap, as a face that isn't fully reconstructed does. Its bare levels, the dipole and the work may therefore be far from a real surface's, and so may the line-up where the crystals hardly bond.", "Spin–orbit coupling may close or invert GeSb₂Te₄'s gap, so its edges may be out by a few tenths of an eV.", "In r²SCAN's narrower gaps the two crystals' bands overlap, so charge that passes between them may make the offsets too small.", "The joined cell has rearranged, moving an atom of O in Ag₂O₃ by 1.8 Å and an atom of Te in GeSb₂Te₄ by 1.6 Å, and another search could end elsewhere.", "The crystals have begun to react or mix, and the values include that. These atoms have lost at least half of their shortest bonds to their own crystal, and are bonded to the other: 3 O of Ag₂O₃ (from Ag to Te).", "The comparison with measurements had no search of the whole zone, and took every spin–orbit shift from r²SCAN, so it doesn't test how the edges of GeSb₂Te₄ are found here."]}, "run_times": ["structure search with the learned potential PET-MAD and D3 (176 atoms): 446 s on 16 vCPUs (AMD EPYC).", "r²SCAN+rVV10 potentials and edges of a bulk crystal in our DFT code, 2 runs (7 to 10 atoms): 10 to 18 s each on 16 vCPUs (Intel Xeon).", "HSE06 band edges of a bulk crystal in our DFT code, 2 runs (7 to 10 atoms): 29 to 31 s each on 16 vCPUs (AMD EPYC, Intel Xeon).", "r²SCAN+rVV10 relaxation of a slab in our DFT code, 3 runs (56 to 176 atoms): 57 to 626 s each on 16 vCPUs (Intel Xeon).", "r²SCAN+rVV10 single point of a slab in our DFT code, 3 runs (56 to 176 atoms): 42 to 595 s each on 16 vCPUs (Intel Xeon).", "HSE06 band edges of Ag₂O₃, at listed points and over the zone, in our DFT code (10 atoms): 22 s on 16 vCPUs (AMD EPYC).", "HSE06 band edges of GeSb₂Te₄, at listed points and over the zone, in our DFT code (7 atoms): 35 s on 16 vCPUs (Intel Xeon).", "HSE06 band edges of GeSb₂Te₄ over the zone, without and with spin–orbit coupling, each started from r²SCAN, in our DFT code (7 atoms): 131 s on 16 vCPUs (Intel Xeon)."]}